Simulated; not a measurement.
{"series": "Wet etching by HF with H₃O⁺, with 3 further water molecules: Ge–GeH₃, with H or GeH₃ on the centre", "what_changes": "the number of GeH₃ groups on the centre", "about": "These values are gathered from the members' own records, and the series may have further members that aren't given here. A pair of members is compared in the methods that have both. The methods disagree on it if two put it in opposite orders, each by more than any stated margin, and it's otherwise too close to tell if one is within that margin. Signs are counted likewise. A percentage is null where the mean size is within the margin. Agreement between methods doesn't show that they're right.", "quantities": [{"quantity": "the free-energy barrier at 25 °C, in kJ/mol, as the largest rise from the separate reactants, their complex or an intermediate", "methods_and_checks": ["Each cluster is a free molecule, whose name gives the bond that breaks after a dash, or as atoms 1 and 2 of its SMILES, and one step's rate isn't a film's etch rate. The functionals' values are def2-TZVPD single points by PySCF 2.15.1, in SMD water unless another continuum is named, on B3LYP-D4's structures, which a learned potential proposed, and with B3LYP-D4's vibrations. Any CCSD(T) is Psi4 1.11's DLPNO, with MP2's correction to the basis limit and ωB97M-V's solvation. The separate reactants are the cluster alone, and the etchant with its waters, each at 1 mol/L but for water, which is pure. Every method's barrier is along the path whose top is the lowest found by ωB97M-V, though it may start from a minimum beside that path, and every method's highest free energy is on that same path, which needn't be the lowest by the other methods. These calculations missed their check against measurements. ωB97M-V's barriers are 13 kJ/mol (17%) off on average for molecules in water, and order 49 of 53 clearly different pairs rightly, but its differences are about as far off as the measured ones are large. Against films' etch rates it's 27 kJ/mol (30%) off for Si, Ge and their compounds, and 44 (54%) too low for metals' oxides. It orders only 24 of 35 clear pairs of films rightly, and wrongly makes nitride faster than silica in dilute HF, and Ge slower than Si in H₂O₂.", "The etchant's parts start together, and the cost of bringing them together from a dilute bath is left out."], "members": [{"member": "GeH₂(GeH₃)–GeH₃", "note": "Direct. Its zero leaves out the coming together of HF and H₃O⁺ from a dilute bath, whose free energy is +21 kJ/mol by ωB97M-V at 1 mol/L, from three waters round each.", "ωB97M-V": 175.6, "PBE0-D3(BJ)": 178.5, "r²SCAN-D4": 173.5, "LC-ωPBE-D3(BJ)": 188.0, "ωB97M-V in C-PCM": 205.2}, {"member": "GeH(GeH₃)₂–GeH₃", "note": "Dissociative. Its zero leaves out the coming together of HF and H₃O⁺ from a dilute bath, whose free energy is +21 kJ/mol by ωB97M-V at 1 mol/L, from three waters round each. Its record lists a doubt.", "ωB97M-V": 173.4, "PBE0-D3(BJ)": 170.5, "r²SCAN-D4": 165.1, "LC-ωPBE-D3(BJ)": 175.2, "ωB97M-V in C-PCM": 201.5}, {"member": "Ge(GeH₃)₃–GeH₃", "note": "Dissociative. Its zero leaves out the coming together of HF and H₃O⁺ from a dilute bath, whose free energy is +21 kJ/mol by ωB97M-V at 1 mol/L, from three waters round each.", "ωB97M-V": 172.7, "PBE0-D3(BJ)": 169.4, "r²SCAN-D4": 163.6, "LC-ωPBE-D3(BJ)": 174.5, "ωB97M-V in C-PCM": 206.0}], "agreement": {"margin": 4.0, "all methods": {"on_each_member's_sign": {"agree": 3, "disagree": 0}, "on_each_pair's_order": {"agree": 0, "disagree": 0, "too_close_to_tell": 3}}, "PBE0-D3(BJ) against ωB97M-V": {"on_each_member's_sign": {"agree": 3, "disagree": 0}, "on_each_pair's_order": {"agree": 0, "disagree": 0, "too_close_to_tell": 3}, "mean_difference": -1.1, "mean_absolute_difference_as_percent_of_the_mean_size": 1.7, "mean_absolute_difference_in_changes_between_members_as_percent_of_their_mean_size": null}, "r²SCAN-D4 against ωB97M-V": {"on_each_member's_sign": {"agree": 3, "disagree": 0}, "on_each_pair's_order": {"agree": 0, "disagree": 0, "too_close_to_tell": 3}, "mean_difference": -6.5, "mean_absolute_difference_as_percent_of_the_mean_size": 3.7, "mean_absolute_difference_in_changes_between_members_as_percent_of_their_mean_size": null}, "LC-ωPBE-D3(BJ) against ωB97M-V": {"on_each_member's_sign": {"agree": 3, "disagree": 0}, "on_each_pair's_order": {"agree": 0, "disagree": 0, "too_close_to_tell": 3}, "mean_difference": 5.33, "mean_absolute_difference_as_percent_of_the_mean_size": 3.1, "mean_absolute_difference_in_changes_between_members_as_percent_of_their_mean_size": null}, "ωB97M-V in C-PCM against ωB97M-V": {"on_each_member's_sign": {"agree": 3, "disagree": 0}, "on_each_pair's_order": {"agree": 0, "disagree": 0, "too_close_to_tell": 3}, "mean_difference": 30.3, "mean_absolute_difference_as_percent_of_the_mean_size": 17.4, "mean_absolute_difference_in_changes_between_members_as_percent_of_their_mean_size": null}}}, {"quantity": "the path's highest free energy above the separate reactants at 25 °C, in kJ/mol", "methods_and_checks": ["Each cluster is a free molecule, whose name gives the bond that breaks after a dash, or as atoms 1 and 2 of its SMILES, and one step's rate isn't a film's etch rate. The functionals' values are def2-TZVPD single points by PySCF 2.15.1, in SMD water unless another continuum is named, on B3LYP-D4's structures, which a learned potential proposed, and with B3LYP-D4's vibrations. Any CCSD(T) is Psi4 1.11's DLPNO, with MP2's correction to the basis limit and ωB97M-V's solvation. The separate reactants are the cluster alone, and the etchant with its waters, each at 1 mol/L but for water, which is pure. Every method's barrier is along the path whose top is the lowest found by ωB97M-V, though it may start from a minimum beside that path, and every method's highest free energy is on that same path, which needn't be the lowest by the other methods. These calculations missed their check against measurements. ωB97M-V's barriers are 13 kJ/mol (17%) off on average for molecules in water, and order 49 of 53 clearly different pairs rightly, but its differences are about as far off as the measured ones are large. Against films' etch rates it's 27 kJ/mol (30%) off for Si, Ge and their compounds, and 44 (54%) too low for metals' oxides. It orders only 24 of 35 clear pairs of films rightly, and wrongly makes nitride faster than silica in dilute HF, and Ge slower than Si in H₂O₂.", "The etchant's parts start together, and the cost of bringing them together from a dilute bath is left out."], "members": [{"member": "GeH₂(GeH₃)–GeH₃", "ωB97M-V": 175.6, "PBE0-D3(BJ)": 178.5, "r²SCAN-D4": 173.5, "LC-ωPBE-D3(BJ)": 188.0, "ωB97M-V in C-PCM": 205.2}, {"member": "GeH(GeH₃)₂–GeH₃", "ωB97M-V": 173.4, "PBE0-D3(BJ)": 170.5, "r²SCAN-D4": 165.1, "LC-ωPBE-D3(BJ)": 175.2, "ωB97M-V in C-PCM": 201.5}, {"member": "Ge(GeH₃)₃–GeH₃", "ωB97M-V": 172.7, "PBE0-D3(BJ)": 169.4, "r²SCAN-D4": 163.6, "LC-ωPBE-D3(BJ)": 174.5, "ωB97M-V in C-PCM": 206.0}], "agreement": {"margin": 4.0, "all methods": {"on_each_member's_sign": {"agree": 3, "disagree": 0}, "on_each_pair's_order": {"agree": 0, "disagree": 0, "too_close_to_tell": 3}}, "PBE0-D3(BJ) against ωB97M-V": {"on_each_member's_sign": {"agree": 3, "disagree": 0}, "on_each_pair's_order": {"agree": 0, "disagree": 0, "too_close_to_tell": 3}, "mean_difference": -1.1, "mean_absolute_difference_as_percent_of_the_mean_size": 1.7, "mean_absolute_difference_in_changes_between_members_as_percent_of_their_mean_size": null}, "r²SCAN-D4 against ωB97M-V": {"on_each_member's_sign": {"agree": 3, "disagree": 0}, "on_each_pair's_order": {"agree": 0, "disagree": 0, "too_close_to_tell": 3}, "mean_difference": -6.5, "mean_absolute_difference_as_percent_of_the_mean_size": 3.7, "mean_absolute_difference_in_changes_between_members_as_percent_of_their_mean_size": null}, "LC-ωPBE-D3(BJ) against ωB97M-V": {"on_each_member's_sign": {"agree": 3, "disagree": 0}, "on_each_pair's_order": {"agree": 0, "disagree": 0, "too_close_to_tell": 3}, "mean_difference": 5.33, "mean_absolute_difference_as_percent_of_the_mean_size": 3.1, "mean_absolute_difference_in_changes_between_members_as_percent_of_their_mean_size": null}, "ωB97M-V in C-PCM against ωB97M-V": {"on_each_member's_sign": {"agree": 3, "disagree": 0}, "on_each_pair's_order": {"agree": 0, "disagree": 0, "too_close_to_tell": 3}, "mean_difference": 30.3, "mean_absolute_difference_as_percent_of_the_mean_size": 17.4, "mean_absolute_difference_in_changes_between_members_as_percent_of_their_mean_size": null}}}]}